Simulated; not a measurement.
{"material": "P6₃/mmc SrCuAs(10-10) on Fd-3m MgRh₂O₄(100)", "family": "junctions of semiconductors and insulators", "design": {"substrate": "MgRh2O4", "film": "SrCuAs", "fit": 1}, "method": "One abrupt interface between two stoichiometric slabs in vacuum, at 0 K, with the film strained to the substrate. Indices are on the axes of each space group's standard setting. Each crystal was relaxed beforehand in r²SCAN+rVV10 in VASP. The learned potential PET-MAD ranked its faces and endings, and with D3 chose the arrangement, and but for magnetic metals and some other magnets set the film's thinning and inner displacements and each slab's far face, which DFT holds as they are. r²SCAN+rVV10 in our DFT code (PAW, 480 eV, dipole correction) relaxed up to 6 Å on each side of the interface, and the same atoms of each slab alone, for up to three pairs of endings. The values are those of the pair with the highest work of separation less the cost of its two cuts, which is the potential's less what the bare slabs gain in DFT. A further search with PET-MAD and D3 then tried MgRh₂O₄(100) ending in a chessboard of its tetrahedral cations, which needs a doubled cell. Its best pair of endings was relaxed in the same way, with its next if that was within 0.5 J/m², unless the potential put them over 1.5 J/m² behind the first search's best. They're ranked against single points of the first search's leading pair on that build, whose relaxed bare film they use where they share it. In that ranking the cuts' costs are from the bare slabs' DFT energies, with the potential's allowance for one face of a slab having relaxed more than the other. Any lead of under 0.4 J/m² then counts as a tie. Band edges are those of the unstrained bulk crystals in HSE06, plus any spin–orbit shift, lined up by the atoms' potentials in each slab's middle, and followed to the interface along any field there. The spin–orbit shifts of SrCuAs are HSE06's own, on that build. They're how far the whole zone's edges move, against the mean potential, when the coupling is turned on. The spin–orbit shifts of MgRh₂O₄ are from r²SCAN in VASP.", "check_against_measurements": {"summary": "The valence offsets were compared with published measurements on 103 pairs, whatever face was measured, and the conduction offsets on 40, many of them derived from measured gaps. They were 0.91 and 0.93 eV off (root mean square). Half of the valence offsets were within 0.38 eV, but 19 missed by over 1 eV, and the worst by 3.9 eV. Sorted afterwards, those with a face that is said to be made neutral by a partly filled plane, or with a warning of a field, did no better than predicting no change, and those with a gap of over 6 eV were about 1.2 eV off. The work and the dipole are unchecked. About a fifth of the library was added after this comparison: most of its magnets, ordered alloys and semimetals, every crystal of over 24 atoms, and those with Pr, Nd or a noble gas.", "properties": {"valence offset": {"bar": "missed, with a mean error in a change of 0.92 eV, against a bar of 0.35 and 1.76 for predicting no change", "least_change_taken_as_resolved": "0.95 eV"}, "conduction offset": {"bar": "missed, with a mean error in a change of 0.70 eV, against a bar of 0.35 and 1.42 for predicting no change", "least_change_taken_as_resolved": "0.95 eV"}}}, "known_limit": "Our DFT code often warns that a k-mesh, which is shifted off Γ, lacks the crystal's symmetry. For 107 bulk crystals with that warning, the HSE06 gaps were within 0.1 eV of VASP's. Its effect on the slabs is untested.", "warnings": ["Nothing tests how far the two crystals would react in time, or whether this interface could be grown. Other faces, endings or oxygen contents can give very different values."], "caution": "Some of these results are doubtful; see the notes after them.", "substrate": {"formula": "MgRh2O4", "space_group": "Fd-3m", "lattice_lengths_A": [8.526, 8.526, 8.526], "face": "(100)", "cells_in_the_ending": 1, "outer_planes_before_relaxing": "RhO₂, Mg at 1.1 Å, Rh₂O₄ at 2.2 Å (the cut goes through a plane of Rh₂O₄, and leaves it partly filled, with RhO₂)", "on_the_relaxed_bare_face": "each element's outermost atom lies at a depth of 0.0 Å for O, 0.4 Å for Rh and 1.3 Å for Mg", "hse06_gap_eV": 3.12, "r2scan_rvv10_gap_without_spin_orbit_coupling_eV": 1.57, "spin_orbit_coupling_included": true, "bare_ionisation_energy_eV": null, "bare_electron_affinity_eV": null}, "film": {"formula": "SrCuAs", "space_group": "P6_3/mmc", "lattice_lengths_A": [4.242, 4.242, 8.512], "face": "(10-10)", "cells_in_the_ending": 1, "outer_planes_before_relaxing": "Cu, As at 1.2 Å, Sr₂ at 2.4 Å", "on_the_relaxed_bare_face": "each element's outermost atom lies at a depth of 0.0 Å for Cu, 0.8 Å for As and 2.1 Å for Sr", "note": "The lattice lengths are the unstrained crystal's, and the bare levels the strained film's.", "hse06_gap_eV": 0.5, "r2scan_rvv10_gap_without_spin_orbit_coupling_eV": 0.11, "spin_orbit_coupling_included": true, "bare_ionisation_energy_eV": 3.51, "bare_electron_affinity_eV": 3.01}, "fit": "2 cells of SrCuAs(10-10) on 2 of MgRh₂O₄(100), with [0001] along [001], in 72.7 Å² and 226 atoms; the film is strained by +0.5% and +0.2% in the plane and −0.1% along its normal", "values": {"valence_offset_eV": 1.44, "conduction_offset_eV": -1.18, "work_of_separation_J_per_m2": 2.55, "shortest_distance_across_A": 1.99, "interface_dipole_eV": null, "alignment": "straddling (type I), with the lower conduction edge in SrCuAs and the higher valence edge in SrCuAs"}, "standard_errors": {"work_of_separation_J_per_m2": 0.1, "valence_offset_eV": 0.23, "conduction_offset_eV": 0.23, "interface_dipole_eV": null, "shortest_distance_across_A": 0.03}, "definitions": {"valence_offset_eV": "The film's valence edge less the substrate's.", "conduction_offset_eV": "The film's conduction edge less the substrate's.", "work_of_separation_J_per_m2": "The energy to part the interface into two relaxed slabs, with the film still strained.", "shortest_distance_across_A": "The shortest distance between an atom of the substrate and one of the film.", "interface_dipole_eV": "How far joining raises the film's levels against the substrate's, from where a common vacuum level puts them.", "standard_errors": "Rough allowances for tied endings, a field in a slab, charge in r²SCAN's bands or a semimetal's gap on the k-mesh. They aren't statistical, and leave out the method's own error."}, "search": ["the learned potential PET-MAD, with D3's dispersion, relaxed 30 placings of 2 pairs of endings in its first search and 32 more in its further one, and has a work of separation of 2.76 J/m² for the reported placing", "MgRh₂O₄ ends, before relaxing and in one cell of its face, in RhO₂, Mg at 1.1 Å, Rh₂O₄ at 2.2 Å (the cut goes through a plane of Rh₂O₄, and leaves it partly filled, with RhO₂)", "SrCuAs ends, before relaxing and in one cell of its face, in Cu, As at 1.2 Å, Sr₂ at 2.4 Å"], "other_endings": null, "bonding": "shortest distance across 1.99 Å (Cu–O, the film's atom first); contacts within 1.17 times their covalent radii and 0.7 Å of both atoms' shortest: Cu–O 2.8 per nm² at 1.99–2.07 Å, As–Rh 2.8 per nm² at 2.26–2.32 Å, Sr–O 12.4 per nm² at 2.33–2.70 Å, Cu–Rh 5.5 per nm² at 2.58–2.87 Å, Sr–Rh 1.4 per nm² at 3.03 Å, Cu–Mg 1.4 per nm² at 3.13 Å", "structure": {"cell_A": [[6.029, 6.029, 0.0], [-6.029, 6.029, 0.0], [0.0, 0.0, 60.48]], "symbols": "O O Rh Mg O O Rh Rh O O Mg O O Rh Rh O O Mg O O Rh Rh O O Mg O O Rh Rh O O Mg O O Rh Rh O O Mg O O Rh Rh O O Mg O O Rh Rh O O Mg O O Rh Rh O O Mg O O Rh Rh O O Mg O O Rh Rh O O Mg Rh O O O O Rh Mg O O Rh Rh O O Mg O O Rh Rh O O Mg O O Rh Rh O O Mg O O Rh Rh O O Mg O O Rh Rh O O Mg O O Rh Rh O O Mg O O Rh Rh O O Mg O O Rh Rh O O Mg O O Rh Rh O O Mg O O Rh Rh O O Mg Rh O O Cu As Sr Sr Cu As Cu As Sr Sr Cu As Cu As Sr Sr Cu As Cu As Sr Sr Cu As Cu As Sr Sr Cu As Cu As Sr Sr As Cu Cu As Sr Sr Cu As Cu As Sr Sr Cu As Cu As Sr Sr Cu As Cu As Sr Sr Cu As Cu As Sr Sr Cu As Cu As Sr Sr As Cu", "substrate_atoms": 154, "positions_from_the_learned_potential_A": [[1.21, 6.37, 7.04], [-1.57, 1.8, 7.71], [-3.37, 7.15, 7.75], [-0.24, 6.19, 8.32], [3.09, 4.24, 9.44], [-3.01, 7.59, 9.65], [1.59, 2.94, 9.5], [-1.47, 8.88, 9.45], [0.09, 7.59, 9.66], [0.01, 10.38, 9.45], [3.0, 5.82, 10.57], [-1.37, 9.09, 11.52], [1.38, 3.05, 11.54], [0.0, 4.54, 11.57], [0.02, 1.52, 11.64], [1.39, 6.03, 11.71], [4.65, 6.04, 11.7], [-3.0, 9.04, 12.67], [0.0, 1.39, 13.67], [0.0, 4.64, 13.67], [-1.51, 6.03, 13.75], [-4.52, 6.03, 13.75], [3.01, 4.64, 13.83], [-3.01, 7.42, 13.83], [-0.0, 3.01, 14.81], [-4.41, 6.03, 15.8], [-1.62, 6.03, 15.8], [-3.01, 7.54, 15.88], [3.01, 4.52, 15.88], [-1.62, 9.04, 15.96], [1.62, 3.01, 15.96], [0.0, 0.0, 16.94], [3.01, 4.41, 17.93], [-3.01, 7.65, 17.93], [1.51, 3.01, 18.01], [-1.51, 9.04, 18.01], [-0.0, 7.65, 18.09], [-0.0, 10.44, 18.09], [3.01, 6.03, 19.08], [-1.39, 9.04, 20.06], [1.39, 3.01, 20.06], [-0.0, 4.52, 20.14], [0.0, 1.51, 20.14], [1.39, 6.03, 20.22], [-1.39, 6.03, 20.22], [-3.01, 9.04, 21.21], [0.0, 1.39, 22.19], [0.0, 4.64, 22.19], [-1.51, 6.03, 22.27], [1.51, 6.03, 22.27], [3.01, 4.64, 22.36], [-3.01, 7.42, 22.36], [-0.0, 3.01, 23.34], [1.62, 6.03, 24.32], [4.41, 6.03, 24.32], [-3.01, 7.54, 24.41], [3.01, 4.52, 24.41], [-1.62, 9.04, 24.49], [1.62, 3.01, 24.49], [0.0, 6.05, 25.47], [3.02, 4.41, 26.45], [-3.0, 7.68, 26.44], [1.51, 3.01, 26.51], [-1.5, 9.06, 26.56], [-0.01, 7.7, 26.56], [-0.0, 10.44, 26.65], [3.14, 6.04, 27.59], [-1.33, 9.03, 28.65], [1.45, 3.04, 28.52], [0.06, 4.54, 28.57], [0.11, 1.51, 28.76], [1.41, 6.01, 28.57], [4.7, 6.11, 28.78], [3.02, 3.08, 29.68], [1.04, 5.63, 30.58], [2.78, 4.65, 30.85], [-2.94, 7.73, 31.08], [-4.82, 6.37, 7.04], [-1.57, 7.83, 7.71], [2.66, 7.15, 7.75], [5.79, 6.19, 8.32], [-2.93, 4.24, 9.44], [3.02, 7.59, 9.65], [1.59, 8.97, 9.5], [-1.47, 2.85, 9.45], [0.09, 1.56, 9.66], [0.01, 4.35, 9.45], [-3.03, 5.82, 10.57], [-1.37, 3.06, 11.52], [1.38, 9.08, 11.54], [0.0, 10.57, 11.57], [0.02, 7.55, 11.64], [-4.64, 6.03, 11.71], [-1.38, 6.04, 11.7], [-3.0, 3.01, 12.67], [0.0, 7.42, 13.67], [0.0, 10.67, 13.67], [4.52, 6.03, 13.75], [1.51, 6.03, 13.75], [-3.01, 4.64, 13.83], [3.01, 7.42, 13.83], [-0.0, 9.04, 14.81], [1.62, 6.03, 15.8], [4.41, 6.03, 15.8], [3.01, 7.54, 15.88], [-3.01, 4.52, 15.88], [-1.62, 3.01, 15.96], [1.62, 9.04, 15.96], [0.0, 6.03, 16.94], [-3.01, 4.41, 17.93], [3.01, 7.65, 17.93], [1.51, 9.04, 18.01], [-1.51, 3.01, 18.01], [-0.0, 1.62, 18.09], [-0.0, 4.41, 18.09], [-3.01, 6.03, 19.08], [-1.39, 3.01, 20.06], [1.39, 9.04, 20.06], [-0.0, 10.55, 20.14], [-0.0, 7.54, 20.14], [-4.64, 6.03, 20.22], [4.64, 6.03, 20.22], [3.01, 9.04, 21.21], [0.0, 7.42, 22.19], [0.0, 10.67, 22.19], [4.52, 6.03, 22.27], [-4.52, 6.03, 22.27], [-3.01, 4.64, 22.36], [3.01, 7.42, 22.36], [-0.0, 9.04, 23.34], [-4.41, 6.03, 24.32], [-1.62, 6.03, 24.32], [3.01, 7.54, 24.41], [-3.01, 4.52, 24.41], [-1.62, 3.01, 24.49], [1.62, 9.04, 24.49], [-0.0, 12.04, 25.48], [-3.01, 4.39, 26.47], [3.01, 7.65, 26.45], [1.49, 9.04, 26.55], [-1.5, 2.99, 26.52], [0.0, 1.63, 26.59], [-0.02, 4.35, 26.53], [-3.0, 6.07, 27.54], [-1.32, 3.0, 28.58], [1.37, 9.02, 28.6], [0.03, 10.61, 28.74], [0.01, 7.43, 28.71], [-4.55, 6.05, 28.76], [-1.41, 5.94, 28.67], [-2.98, 3.39, 29.52], [-4.63, 6.42, 30.94], [0.13, 10.88, 30.73], [2.73, 8.66, 31.21], [2.71, 7.15, 53.44], [1.2, 8.66, 52.61], [-1.79, 2.64, 51.34], [1.19, 5.62, 51.34], [4.22, 5.64, 50.18], [1.21, 2.63, 50.22], [-0.3, 4.14, 48.96], [2.71, 7.15, 48.97], [-3.31, 4.13, 47.74], [-0.3, 7.15, 47.74], [2.71, 7.15, 46.52], [-0.3, 4.13, 46.52], [-1.81, 5.64, 45.29], [1.21, 8.66, 45.29], [-1.81, 2.63, 44.07], [1.21, 5.64, 44.07], [4.22, 5.64, 42.84], [1.21, 2.63, 42.84], [-0.3, 4.13, 41.62], [2.71, 7.15, 41.62], [-3.31, 4.13, 40.4], [-0.3, 7.15, 40.4], [2.71, 7.15, 39.17], [-0.3, 4.13, 39.17], [-1.81, 5.64, 37.95], [1.21, 8.66, 37.95], [-1.82, 2.57, 36.65], [1.25, 5.71, 36.69], [4.18, 5.61, 35.38], [1.27, 2.73, 35.61], [-0.2, 4.23, 34.46], [2.7, 7.1, 34.29], [-3.13, 4.02, 33.07], [0.37, 8.6, 31.45], [-0.39, 4.74, 32.16], [-1.68, 6.25, 30.79], [-0.31, 10.16, 53.44], [4.22, 5.64, 52.61], [-4.8, 5.66, 51.34], [-1.83, 8.64, 51.34], [1.2, 8.66, 50.18], [-1.81, 5.64, 50.22], [-3.31, 7.15, 48.96], [-0.3, 10.16, 48.97], [-0.3, 1.12, 47.74], [2.71, 4.13, 47.74], [-0.3, 10.16, 46.52], [-3.31, 7.15, 46.52], [1.21, 2.63, 45.29], [4.22, 5.64, 45.29], [-4.82, 5.64, 44.07], [-1.81, 8.66, 44.07], [1.21, 8.66, 42.84], [-1.81, 5.64, 42.84], [-3.31, 7.15, 41.62], [-0.3, 10.16, 41.62], [-0.3, 1.12, 40.4], [2.71, 4.13, 40.4], [-0.3, 10.16, 39.17], [-3.31, 7.15, 39.17], [1.21, 2.63, 37.95], [4.22, 5.64, 37.95], [-4.9, 5.58, 36.74], [-1.76, 8.68, 36.67], [1.21, 8.61, 35.36], [-1.81, 5.63, 35.58], [-3.52, 6.92, 34.6], [-0.27, 10.22, 34.19], [4.14, 6.55, 31.24], [2.64, 3.44, 32.84], [-5.37, 6.55, 33.18], [0.18, 2.76, 31.0]], "relaxed_positions_A": [[1.21, 6.37, 7.04], [-1.57, 1.8, 7.71], [-3.37, 7.15, 7.75], [-0.24, 6.19, 8.32], [3.09, 4.24, 9.44], [-3.01, 7.59, 9.65], [1.59, 2.94, 9.5], [-1.47, 8.88, 9.45], [0.09, 7.59, 9.66], [0.01, 10.38, 9.45], [3.0, 5.82, 10.57], [-1.37, 9.09, 11.52], [1.38, 3.05, 11.54], [0.0, 4.54, 11.57], [0.02, 1.52, 11.64], [1.39, 6.03, 11.71], [4.65, 6.04, 11.7], [-3.0, 9.04, 12.67], [0.0, 1.39, 13.67], [0.0, 4.64, 13.67], [-1.51, 6.03, 13.75], [-4.52, 6.03, 13.75], [3.01, 4.64, 13.83], [-3.01, 7.42, 13.83], [0.0, 3.01, 14.81], [-4.41, 6.03, 15.8], [-1.62, 6.03, 15.8], [-3.01, 7.54, 15.88], [3.01, 4.52, 15.88], [-1.62, 9.04, 15.96], [1.62, 3.01, 15.96], [0.0, 0.0, 16.94], [3.01, 4.41, 17.93], [-3.01, 7.65, 17.93], [1.51, 3.01, 18.01], [-1.51, 9.04, 18.01], [0.0, 7.65, 18.09], [0.0, 10.44, 18.09], [3.01, 6.03, 19.08], [-1.39, 9.04, 20.06], [1.39, 3.01, 20.06], [0.0, 4.52, 20.14], [0.0, 1.51, 20.14], [1.39, 6.03, 20.22], [-1.39, 6.03, 20.22], [-3.01, 9.04, 21.21], [0.0, 1.39, 22.19], [0.0, 4.64, 22.19], [-1.51, 6.03, 22.27], [1.51, 6.03, 22.27], [3.01, 4.64, 22.36], [-3.01, 7.42, 22.36], [0.0, 3.01, 23.34], [1.62, 6.03, 24.32], [4.41, 6.03, 24.32], [-3.01, 7.54, 24.41], [3.01, 4.52, 24.41], [-1.62, 9.04, 24.49], [1.62, 3.01, 24.49], [0.0, 6.04, 25.48], [3.02, 4.39, 26.45], [-3.0, 7.67, 26.44], [1.51, 3.0, 26.51], [-1.49, 9.05, 26.56], [-0.01, 7.68, 26.63], [0.01, 10.43, 26.66], [3.13, 6.02, 27.59], [-1.31, 9.03, 28.63], [1.46, 3.02, 28.52], [0.05, 4.51, 28.61], [0.11, 1.49, 28.76], [1.43, 5.97, 28.64], [4.72, 6.08, 28.76], [3.06, 3.06, 29.66], [1.04, 5.55, 30.67], [2.83, 4.62, 30.84], [-2.83, 7.71, 31.06], [-4.82, 6.37, 7.04], [-1.57, 7.83, 7.71], [2.66, 7.15, 7.75], [5.79, 6.19, 8.32], [-2.93, 4.24, 9.44], [3.02, 7.59, 9.65], [1.59, 8.97, 9.5], [-1.47, 2.85, 9.45], [0.09, 1.56, 9.66], [0.01, 4.35, 9.45], [-3.03, 5.82, 10.57], [-1.37, 3.06, 11.52], [1.38, 9.08, 11.54], [0.0, 10.57, 11.57], [0.02, 7.55, 11.64], [-4.64, 6.03, 11.71], [-1.38, 6.04, 11.7], [-3.0, 3.01, 12.67], [0.0, 7.42, 13.67], [0.0, 10.67, 13.67], [4.52, 6.03, 13.75], [1.51, 6.03, 13.75], [-3.01, 4.64, 13.83], [3.01, 7.42, 13.83], [0.0, 9.04, 14.81], [1.62, 6.03, 15.8], [4.41, 6.03, 15.8], [3.01, 7.54, 15.88], [-3.01, 4.52, 15.88], [-1.62, 3.01, 15.96], [1.62, 9.04, 15.96], [0.0, 6.03, 16.94], [-3.01, 4.41, 17.93], [3.01, 7.65, 17.93], [1.51, 9.04, 18.01], [-1.51, 3.01, 18.01], [0.0, 1.62, 18.09], [0.0, 4.41, 18.09], [-3.01, 6.03, 19.08], [-1.39, 3.01, 20.06], [1.39, 9.04, 20.06], [0.0, 10.55, 20.14], [0.0, 7.54, 20.14], [-4.64, 6.03, 20.22], [4.64, 6.03, 20.22], [3.01, 9.04, 21.21], [0.0, 7.42, 22.19], [0.0, 10.67, 22.19], [4.52, 6.03, 22.27], [-4.52, 6.03, 22.27], [-3.01, 4.64, 22.36], [3.01, 7.42, 22.36], [0.0, 9.04, 23.34], [-4.41, 6.03, 24.32], [-1.62, 6.03, 24.32], [3.01, 7.54, 24.41], [-3.01, 4.52, 24.41], [-1.62, 3.01, 24.49], [1.62, 9.04, 24.49], [0.0, 12.04, 25.49], [-3.01, 4.38, 26.46], [3.01, 7.64, 26.45], [1.5, 9.04, 26.55], [-1.51, 2.98, 26.53], [0.0, 1.62, 26.65], [-0.02, 4.36, 26.55], [-2.99, 6.05, 27.53], [-1.36, 2.99, 28.57], [1.4, 9.02, 28.59], [0.05, 10.6, 28.74], [0.05, 7.42, 28.73], [-4.55, 6.05, 28.74], [-1.39, 5.96, 28.66], [-2.99, 3.37, 29.57], [-4.55, 6.42, 30.98], [0.19, 10.87, 30.74], [2.7, 8.62, 31.25], [2.64, 7.19, 53.48], [1.14, 8.7, 52.66], [-1.86, 2.69, 51.39], [1.12, 5.67, 51.39], [4.15, 5.69, 50.22], [1.14, 2.67, 50.27], [-0.37, 4.18, 49.0], [2.64, 7.19, 49.01], [-3.38, 4.18, 47.78], [-0.37, 7.19, 47.78], [2.65, 7.19, 46.56], [-0.37, 4.18, 46.56], [-1.87, 5.69, 45.34], [1.14, 8.7, 45.34], [-1.87, 2.67, 44.11], [1.14, 5.69, 44.11], [4.15, 5.69, 42.89], [1.14, 2.67, 42.89], [-0.37, 4.18, 41.66], [2.65, 7.19, 41.66], [-3.38, 4.18, 40.44], [-0.37, 7.19, 40.44], [2.65, 7.19, 39.22], [-0.37, 4.18, 39.22], [-1.87, 5.69, 37.99], [1.14, 8.7, 37.99], [-1.86, 2.63, 36.71], [1.17, 5.73, 36.75], [4.16, 5.66, 35.37], [1.2, 2.76, 35.65], [-0.26, 4.28, 34.52], [2.63, 7.14, 34.41], [-3.15, 4.01, 33.1], [0.3, 8.61, 31.5], [-0.38, 4.76, 32.25], [-1.61, 6.18, 30.71], [-0.37, 10.21, 53.48], [4.15, 5.68, 52.66], [-4.87, 5.7, 51.39], [-1.89, 8.68, 51.39], [1.14, 8.7, 50.22], [-1.87, 5.68, 50.27], [-3.38, 7.19, 49.0], [-0.37, 10.21, 49.01], [-0.37, 1.16, 47.78], [2.65, 4.18, 47.78], [-0.37, 10.21, 46.56], [-3.38, 7.19, 46.56], [1.14, 2.67, 45.34], [4.15, 5.69, 45.34], [-4.89, 5.69, 44.11], [-1.87, 8.7, 44.11], [1.14, 8.7, 42.89], [-1.87, 5.69, 42.89], [-3.38, 7.19, 41.66], [-0.37, 10.21, 41.66], [-0.37, 1.16, 40.44], [2.65, 4.18, 40.44], [-0.37, 10.21, 39.22], [-3.38, 7.19, 39.22], [1.14, 2.67, 37.99], [4.15, 5.69, 37.99], [-4.95, 5.62, 36.77], [-1.83, 8.72, 36.71], [1.13, 8.66, 35.42], [-1.87, 5.7, 35.62], [-3.56, 6.98, 34.64], [-0.32, 10.25, 34.25], [4.16, 6.54, 31.18], [2.63, 3.41, 32.83], [-5.36, 6.63, 33.14], [0.21, 2.84, 30.95]], "largest_force_eV_per_A": 0.04}, "notes_on_the_results": {"warnings": ["Alone, the slab of MgRh₂O₄ has states deep in its gap, as a face that isn't fully reconstructed does. Its bare levels, the dipole and the work may therefore be far from a real surface's, and so may the line-up where the crystals hardly bond.", "The slab of SrCuAs carries a field, by which its levels are put 0.14 eV higher at the interface than in its middle. The values are less sure for that.", "The joined cell has next to no gap in r²SCAN, so the offsets depend on how the states there are filled.", "The joined cell has rearranged, moving an atom of O in MgRh₂O₄ by 2.8 Å and an atom of Sr in SrCuAs by 2.5 Å, and another search could end elsewhere.", "The crystals have begun to react or mix, and the values include that. These atoms have lost at least half of their shortest bonds to their own crystal, and are bonded to the other: 1 O of MgRh₂O₄ (from Rh to Sr), 1 Cu of SrCuAs (from As to O) and 1 Sr of SrCuAs (from Cu to O).", "Alone, the slab of MgRh₂O₄ has rearranged, moving an atom of O by 2.8 Å, much as in the joined cell. Its bare levels are that slab's, and the work is measured against it.", "Another arrangement ties with the reported one, so its values could have come first.", "The comparison with measurements had no search of the whole zone, and took every spin–orbit shift from r²SCAN, so it doesn't test how the edges of SrCuAs are found here."], "why_null": "Values of other_endings, bare_ionisation_energy_eV, bare_electron_affinity_eV and interface_dipole_eV that aren't known to be sound are left out."}, "run_times": ["structure search with the learned potential PET-MAD and D3 (226 atoms): 615 s on 16 vCPUs (AMD EPYC).", "r²SCAN+rVV10 potentials and edges of a bulk crystal in our DFT code, 2 runs (6 to 14 atoms): 6 to 8 s each on 16 vCPUs (AMD EPYC).", "HSE06 band edges of a bulk crystal in our DFT code, 2 runs (6 to 14 atoms): 10 to 12 s each on 16 vCPUs (AMD EPYC).", "r²SCAN+rVV10 relaxation of a slab in our DFT code, 5 runs (72 to 226 atoms): 64 to 1,106 s each on 16 vCPUs (AMD EPYC, Intel Xeon).", "r²SCAN+rVV10 single point of a slab in our DFT code, 2 runs (226 atoms): 520 to 718 s each on 60 vCPUs (Intel Xeon).", "r²SCAN+rVV10 single point of a slab in our DFT code, 3 runs (72 to 154 atoms): 215 to 355 s each on 16 vCPUs (AMD EPYC, Intel Xeon).", "structure search with the learned potential PET-MAD and D3 (226 atoms): 552 s on 16 vCPUs (Intel Xeon).", "r²SCAN+rVV10 single point of a slab in our DFT code, 2 runs (226 atoms): 742 to 1,856 s each on 32 vCPUs (Intel Xeon).", "r²SCAN+rVV10 single point of a slab in our DFT code, 3 runs (72 to 154 atoms): 98 to 416 s each on 16 vCPUs (AMD EPYC, Intel Xeon).", "potentials and band edges of a bulk crystal in our DFT code, in r²SCAN+rVV10, 2 runs (6 to 14 atoms): 4 to 8 s each on 16 vCPUs (AMD EPYC, Intel Xeon).", "r²SCAN+rVV10 relaxation of a slab in our DFT code (226 atoms): 1,233 s on 32 vCPUs (Intel Xeon).", "r²SCAN+rVV10 relaxation of a slab in our DFT code (154 atoms): 106 s on 16 vCPUs (AMD EPYC).", "energies of bare slabs, with their faces cut and relaxed, in the learned potential PET-MAD with D3 (154 atoms): 168 s on 4 vCPUs (AMD EPYC).", "HSE06 band edges of MgRh₂O₄, at listed points and over the zone, in our DFT code (14 atoms): 19 s on 16 vCPUs (AMD EPYC).", "HSE06 band edges of SrCuAs, at listed points and over the zone, in our DFT code (6 atoms): 15 s on 16 vCPUs (AMD EPYC).", "HSE06 band edges of SrCuAs over the zone, without and with spin–orbit coupling, each started from r²SCAN, in our DFT code (6 atoms): 135 s on 16 vCPUs (Intel Xeon)."]}